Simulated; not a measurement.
{"property": "segregation of a dopant, solute or vacancy to a planar fault", "host": "SiC", "host_structure": "4H", "fault": "single Shockley stacking fault (3,1) on (0 0 0 1)", "guest": "Se on a site of Si, neutral", "series": ["Guests on sites of Si at the single Shockley stacking fault (3,1) on (0 0 0 1) in 4H-SiC"], "definition": "A segregation energy is that of the cell with the guest at a site, less that with it at the reference, 13.5 Å from the fault's middle. A negative one means that the fault binds the guest. The fault's numbers are Zhdanov's, counted towards the Si face. The record is for this charge alone, which needn't be the stable one. The perfect crystal has two unlike sites, and the reference is the lower, which is cubic. Far from the fault the hexagonal one lies 0.274 eV higher in r²SCAN, and that much of such a site's energy isn't the fault's doing.", "method": "r²SCAN in VASP 6.6.1, with plane waves and PAW, in a fixed periodic cell of 288 sites, in which the faults lie 30 Å apart and the guest 10.7 Å from its images. The learned potential PET-MAD, which knows no charge, relaxed 24 starts, with the guest or its neighbours pushed off each site. r²SCAN relaxed every atom, from each ideal site, and from six pushes of the guest or a neighbour, shaken and without symmetry. It took the PAW files C, Si and Se, and our own optimiser moved the atoms. Any Bader charges are critic2's, on VASP's grid, and any moments are within the PAW spheres. The plane waves had a cutoff of 500 eV, with Gaussian smearing of 0.01 eV, and energies are taken to zero width. The k-mesh was 2×2×1, shifted off Γ. Each final structure was run with and without spin, unless it had closed shells and a gap of over 0.4 eV, and the lower state kept. HSE06 and PBEsol repeated the main sites as single points on r²SCAN's structures, at 500 and 500 eV. The structures were scaled by 1.001 for PBEsol, which brings the pure host to that functional's own volume. HSE06 began from r²SCAN's spin, at the one k-point (¼, ¼, ¼) and with a coarser grid for the orbitals, and its energies add r²SCAN's change from those to its own mesh and grid. There is no spin–orbit coupling, and no vibration or temperature. Neighbours are listed out to 2.30 Å, or to 1.22 times the nearest one's distance if that is more. The clean fault's and the perfect crystal's values are from smaller cells, with their own meshes and cutoffs.", "known_errors": "No segregation energy has been checked against a measurement. Wider or longer cells moved ten guests' energies by 0.003 eV (3%) on average, and at most by 0.019. A search with about three times the starts, and harder shakes, changed one of 32 cases drawn at random by over 0.01 eV: an interstitial H, by 0.08. None of those guests had a lone pair. Any checks and tests that are quoted were made in another program, our DFT code, on like cells. On 33 cases in semiconductors, the two programs' segregation energies differed on average by 0.005 eV (2%) in r²SCAN and 0.004 (2%) in HSE06, and at most by 0.04 of 1.5 eV.", "doubts": ["Some of these results are doubtful; see the notes after them."], "lowest_site_near_the_fault": {"height_ang": 4.09}, "sites": [{"height_ang": -0.95, "r2SCAN": {"without_the_guest": {"stacking": "cubic", "neighbours_ang": "3 C at 1.883, 1 C at 1.888"}, "neighbours_ang": "3 C at 1.943", "move_off_the_site_ang": 0.53, "bader_charge_e": 0.4, "gap_on_a_mesh_that_misses_the_band_edges_eV": 0.92}}, {"height_ang": 1.57, "r2SCAN": {"without_the_guest": {"stacking": "hexagonal", "neighbours_ang": "3 C at 1.884, 1 C at 1.893"}, "neighbours_ang": "3 C at 1.990", "move_off_the_site_ang": 0.08, "bader_charge_e": 0.6, "gap_on_a_mesh_that_misses_the_band_edges_eV": 0.61}}, {"height_ang": -3.47, "r2SCAN": {"without_the_guest": {"stacking": "cubic", "neighbours_ang": "3 C at 1.882, 1 C at 1.888"}, "neighbours_ang": "2 C at 1.984, 1 C at 1.989, 1 C at 2.419", "move_off_the_site_ang": 0.06, "bader_charge_e": 0.7, "gap_on_a_mesh_that_misses_the_band_edges_eV": 0.69}}, {"height_ang": 4.09, "r2SCAN": {"without_the_guest": {"stacking": "hexagonal", "neighbours_ang": "3 C at 1.884, 1 C at 1.893"}, "neighbours_ang": "2 C at 1.990, 1 C at 2.002, 1 C at 2.410", "move_off_the_site_ang": 0.05, "bader_charge_e": 0.7, "gap_on_a_mesh_that_misses_the_band_edges_eV": 0.95}}, {"height_ang": -13.54, "role": "the reference", "stands_at_eV": 0.0, "r2SCAN": {"without_the_guest": {"stacking": "cubic", "neighbours_ang": "3 C at 1.882, 1 C at 1.888"}, "neighbours_ang": "2 C at 1.988, 1 C at 1.993, 1 C at 2.410", "move_off_the_site_ang": 0.06, "bader_charge_e": 0.7, "gap_on_a_mesh_that_misses_the_band_edges_eV": 0.81}}, {"height_ang": 14.16, "r2SCAN": {"without_the_guest": {"stacking": "hexagonal", "neighbours_ang": "3 C at 1.885, 1 C at 1.894"}, "neighbours_ang": "3 C at 2.087, 1 C at 2.216", "move_off_the_site_ang": 0.02, "bader_charge_e": 0.7, "gap_on_a_mesh_that_misses_the_band_edges_eV": 0.65}}], "relaxation_volume_at_the_reference_from_the_cell's_pressure_r2SCAN_ang3": 8.8, "clean_fault_r2SCAN": {"energy_mJ_per_m2": 15.1, "expansion_along_the_normal_ang": 0.001, "volume_for_each_site_ang3": 10.32}, "perfect_crystal_r2SCAN": {"space_group": "P6_3mc (186)", "unstrained_cell_to_which_the_indices_refer": {"a_ang": 3.076, "b_ang": 3.076, "c_ang": 10.071, "alpha": 90.0, "beta": 90.0, "gamma": 120.0}, "bulk_modulus_at_fixed_shape_and_sites_GPa": 228, "unstrained_gap_on_its_own_denser_mesh_eV": 2.61}, "structures_r2SCAN": {"about": "The atoms are those nearest the guest, in Å from it, with z along the fault's normal.", "cell_ang": [[9.228, -5.328, 0.0], [0.0, 10.655, 0.0], [-1.538, -0.888, 30.214]], "at_a_height_of_-0.95_ang": ["Se 0.000 0.000 0.000", "C -1.679 -0.969 -0.133", "C 0.000 1.939 -0.133", "C 1.679 -0.970 -0.133", "C 0.000 0.000 2.508", "Si -1.545 -0.892 -2.035", "Si -0.001 1.783 -2.035", "Si 1.544 -0.892 -2.035", "Si 1.567 2.696 0.557", "Si 3.118 0.008 0.557", "Si -1.552 -2.705 0.558", "Si 1.552 -2.705 0.557", "Si -3.119 0.009 0.558", "Si -1.567 2.697 0.557", "C -1.552 0.895 -2.627", "C 0.000 -1.791 -2.627", "C 1.550 0.895 -2.627"], "at_the_reference": ["Se 0.000 0.000 0.000", "C -1.620 -0.939 -0.666", "C 0.001 1.873 -0.667", "C -0.019 0.009 1.993", "C 1.961 -1.134 -0.825", "Si -3.093 -0.011 -0.016", "Si -1.539 2.683 -0.016", "Si 1.591 0.879 2.505", "Si 1.605 2.649 -0.026", "Si 0.033 -1.821 2.505", "Si -1.493 -2.716 -0.026", "Si -1.558 0.897 2.534", "Si -1.497 -0.917 -2.573", "Si 0.045 1.755 -2.573", "C 0.067 -0.039 -3.144", "Si 3.184 -0.060 -0.063", "Si 1.643 -2.730 -0.063", "Si 1.668 -0.964 -2.577"]}, "notes_on_the_results": {"doubts": ["The lowest form found isn't the same at every site, so a lower one may have been missed at some.", "The guest or a neighbour lies off its site at the reference, and some sites have another form or direction, which feels its images differently. In five such cases, our DFT code's r²SCAN energies in a cell with twice the sites differed by 0.01 to 0.04 eV (2 to 28%) at the main site, and by up to 0.09 eV at others."]}, "run_times": ["r²SCAN relaxation of the perfect crystal, in VASP (8 atoms): 614 s on 16 vCPUs (AMD EPYC).", "r²SCAN relaxation of a fault, with single points of it and of the perfect crystal, in VASP (24 atoms): 473 s on 32 vCPUs (AMD EPYC).", "a search of a guest's sites and forms on the learned potential PET-MAD (288 atoms): 182 s on 16 vCPUs (AMD EPYC).", "r²SCAN runs of the wide cell without a guest, in VASP, 2 runs (288 atoms): 883 to 6,084 s each on 32 vCPUs (AMD EPYC).", "r²SCAN relaxation and single point of a guest at one site, in VASP, 42 runs (288 atoms): 2,574 to 13,601 s each on 32 vCPUs (AMD EPYC, Intel Xeon).", "HSE06 single points on r²SCAN's structures, in VASP, 4 runs (288 atoms): 2,153 to 3,064 s each on 32 vCPUs (AMD EPYC, Intel Xeon).", "PBEsol search for the perfect crystal's volume, in VASP (8 atoms): 41 s on 16 vCPUs (AMD EPYC).", "PBEsol single points on r²SCAN's structures, in VASP, 4 runs (288 atoms): 379 to 524 s each on 32 vCPUs (AMD EPYC, Intel Xeon)."]}